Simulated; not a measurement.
{"title": "Zn (adatom) + Ga (top layer) → Zn (top layer) + Ga (adatom), on GaN(11-20)", "sort": "incorporation of an adatom", "process": "epitaxy on GaN from the vapour, or its doping, pretreatment or contamination", "equation": "Zn (adatom) + Ga (top layer) → Zn (top layer) + Ga (adatom)", "surface": "GaN(11-20): the unreconstructed a-plane. It is clean.", "series": [{"series": "incorporation of an adatom, as the dopant changes (its sublattice: cation sites; crystal: GaN; face: (11-20); cover: none)", "what_changes": "the dopant", "here": "Zn"}, {"series": "incorporation of an adatom, as the face changes (dopant: Zn; its sublattice: cation sites; crystal: GaN; cover: none)", "what_changes": "the face", "here": "(11-20)"}, {"series": "incorporation of an adatom, as the crystal changes (dopant: Zn; its sublattice: cation sites; face: (11-20); cover: none)", "what_changes": "the crystal", "here": "GaN"}], "method": {"slab": "The slab has 5 atomic layers, and was built at the bulk's r²SCAN+rVV10 lattice constants. Its lowest layer is held, as is the underside's ending of H. The top's reconstruction and cover were chosen, and weren't tested against others. For this record DFT relaxed all but the 32 held atoms of the slab's 97 (Ga₄₀ZnN₄₀H₁₆), in a periodic cell of 11.01 by 10.35 Å at 90° (1.14 nm²) that is 22.5 Å high.", "dft": "Plane-wave PAW DFT in our DFT code, with a cutoff of 510 eV (around which the plane waves fade out), a 2×2 mesh of k-points shifted from Γ by 0.5 and 0.5 of a step, Gaussian smearing of 0.02 eV and a dipole correction. Structures were converged on r²SCAN+rVV10's own forces, to 0.03 eV/Å unless a doubt says otherwise, by our optimiser, in which a learned potential only chooses the next point. Each energy is then a single point with a search for lower electronic states, magnetic ones included. The values in HSE06-D3(BJ), rev-vdW-DF2, RPBE and ωB97M-V are such single points on r²SCAN+rVV10's structures, and not those methods' own minima or saddles. RPBE has no dispersion term, so can put a state that dispersion binds, as it does a large adsorbed molecule, far too high.", "search": "Where a state's sites or forms were searched, that was done with the potential PET-MAD (PET-MAD-S 1.6, learned from r²SCAN without spin), with D3(BJ) added. DFT relaxed the lowest few, and its lowest is given, passing over any that were seen to have split or swapped atoms. A lower form may exist."}, "known_errors": ["This sort of energy hasn't been checked against measurements.", "On our structures, mostly of non-metals, VASP's single points repeated 133 of r²SCAN+rVV10's barriers to 0.008 eV on average (1% of their mean size), and 159 reaction energies to 0.012 eV (1%). A finer k-mesh moved such values by under 0.01 eV on average (under 1%), and by 0.17 eV at most.", "Energies are electronic ones, extrapolated to no smearing, with no zero-point, thermal or entropy terms and no spin–orbit coupling. They hold for this slab and coverage, and the slab's size wasn't varied for this case."], "values": [{"quantity": "incorporation energy", "definition": "The change in energy as an adatom of Zn and one Ga atom of the top layer swap roles, which is negative where that is favoured. Each adatom is in the lowest place that was found near the site, other than those in which it enters the lattice, which can be lower. No path between the two was calculated.", "eV": {"r²SCAN+rVV10": 0.3, "HSE06-D3(BJ)": 0.34, "rev-vdW-DF2": 0.25, "RPBE": 0.28, "ωB97M-V": 0.25}, "agreement": "The slab's 4 methods with dispersion agree on the sign, and span 0.09 eV, or 30% of r²SCAN+rVV10's value. RPBE, without dispersion, has the same sign as r²SCAN+rVV10."}], "states": {"about": "All of these are r²SCAN+rVV10's, unless a key names another method. An atom's number is its place in the cell, and a bonded neighbour is any atom within about 1.3 times the sum of the covalent radii, which at a saddle can be a mere contact. A slab's gap and edges are those of the whole thin slab at its k-points, surface states and underside included, so they aren't the material's own. Those points omit Γ, so they can overstate even the slab's gap, and serve only to compare states. The dipole is the whole cell's, and is positive where its positive end is on top.", "each": [{"state": "Zn as an adatom", "formula": "Ga₄₀ZnN₄₀H₁₆", "forms_relaxed_by_dft": 3, "bonded_neighbours_Å": {"Zn97": "N11 2.02, Ga13 2.41, Ga29 2.97", "Ga10": "N12 1.82, N7 1.86, N24 1.94"}, "bader_charges_e": {"Zn97": 0.32, "Ga10": 1.55}, "gap_eV": {"r²SCAN+rVV10": 2.25, "HSE06-D3(BJ)": 2.85}, "band_edges_from_the_vacuum_eV": {"r²SCAN+rVV10": {"highest_filled": -5.24, "lowest_empty": -2.99}, "HSE06-D3(BJ)": {"highest_filled": -5.42, "lowest_empty": -2.57}}, "dipole_e_Å": 0.16, "positions_Å": "N7 4.56 4.53 13.64; Ga10 6.21 5.34 13.47; N11 0.95 7.10 13.69; N12 6.39 7.15 13.67; Ga13 4.64 7.87 13.76; N24 7.32 4.56 12.08; Ga29 1.88 7.78 12.03; Zn97 2.57 7.31 14.88"}, {"state": "Zn in the top layer, and the Ga atom that it displaced as an adatom nearby", "formula": "Ga₄₀ZnN₄₀H₁₆", "forms_relaxed_by_dft": 6, "bonded_neighbours_Å": {"Ga97": "N12 1.90, Ga14 2.79, Ga30 3.01", "Zn10": "N7 1.90, N24 1.95, N12 2.00"}, "bader_charges_e": {"Ga97": 0.64, "Zn10": 1.05}, "gap_eV": {"r²SCAN+rVV10": 2.25, "HSE06-D3(BJ)": 3.04}, "band_edges_from_the_vacuum_eV": {"r²SCAN+rVV10": {"highest_filled": -5.6, "lowest_empty": -3.36}, "HSE06-D3(BJ)": {"highest_filled": -6.02, "lowest_empty": -2.98}}, "dipole_e_Å": 0.25, "positions_Å": "N7 4.47 4.56 13.73; Zn10 6.23 5.22 13.47; N12 6.49 7.19 13.72; Ga14 10.26 7.90 13.52; N24 7.36 4.55 12.02; Ga30 7.37 7.80 12.03; Ga97 7.94 7.31 14.95"}]}, "run_times": ["relaxations with the learned potential PET-MAD and D3(BJ), 2 runs (97 atoms): 98 to 106 s each on 8 vCPUs (AMD EPYC, Intel Xeon).", "r²SCAN+rVV10 relaxation in our DFT code, with the learned potential PET-MAD choosing the steps, 9 runs (97 atoms): 73 to 189 s each on 16 vCPUs (AMD EPYC, Intel Xeon).", "r²SCAN+rVV10 single point in our DFT code, with a search for lower electronic states, 9 runs (97 atoms): 94 to 226 s each on 16 vCPUs (AMD EPYC, Intel Xeon).", "rev-vdW-DF2 single point in our DFT code, with a search for lower electronic states, 2 runs (97 atoms): 75 to 85 s each on 16 vCPUs (AMD EPYC).", "RPBE single point in our DFT code, with a search for lower electronic states, 2 runs (97 atoms): 80 to 81 s each on 16 vCPUs (AMD EPYC).", "HSE06-D3(BJ) single point in our DFT code, with a search for lower electronic states, 2 runs (97 atoms): 17 to 18 s each on one H200.", "ωB97M-V single point in our DFT code, with a search for lower electronic states, 2 runs (97 atoms): 38 to 40 s each on one H200."]}